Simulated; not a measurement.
{"formula": "SrSbF7", "space_group": "P-1", "property": "Bader charges", "method": {"name": "r²SCAN, with Bader's analysis of the density", "program": "our DFT code", "known_error": "In our tests on over 100 crystals, our DFT code's and VASP's mean charges of an element differed by 0.01 e in the median, and by about 0.3 e at most, in perchlorates, where our DFT code's match a calculation with all the electrons."}, "notes": ["Sites are numbered by element in the order of the structure's list, and are given only where an element's atoms differ by 0.05 e or more.", "A Bader charge is not an oxidation state: in a salt it's usually smaller, and in an alloy it also counts how the atoms share the space.", "Our own script averages the atoms' charges, and gives any maximum of the density on a bond between two like atoms of a non-metal or metalloid to those atoms.", "The values leave out spin–orbit coupling.", "The remaining notes are on the crystal's structure and ground state.", "The gap of a halide in r²SCAN is typically 25 to 35% too narrow, by our tests."], "caution": "The crystal's structure or ground state is in some doubt; see the notes after the results.", "structure": {"cell": {"a": 4.716, "b": 7.368, "c": 8.068, "alpha": 104.03, "beta": 83.98, "gamma": 98.64}, "sites": [["Sr", "2i", 0.2423, 0.3234, 0.3459], ["Sb", "2i", 0.3296, 0.1828, 0.8203], ["F", "2i", 0.0947, -0.0506, 0.8206], ["F", "2i", 0.1923, 0.1822, 0.6064], ["F", "2i", 0.0365, 0.3173, 0.9388], ["F", "2i", 0.2547, 0.6005, 0.5808], ["F", "2i", 0.4266, 0.5914, 0.1969], ["F", "2i", 0.5377, 0.8074, 0.9631], ["F", "2i", 0.6191, 1.0373, 0.705]], "relaxed_in": "r²SCAN", "starting_structure": "a guess, made by putting other elements into another crystal's structure, and relaxing or resizing it with learned potentials"}, "values": {"mean_charges_e": {"Sr": 1.76, "Sb": 3.42, "F": -0.74}, "charges_of_unlike_sites_e": {"F1": -0.73, "F2": -0.73, "F3": -0.69, "F4": -0.85, "F5": -0.73, "F6": -0.72, "F7": -0.72}, "mean_basin_volumes_Å3": {"Sr": 17.1, "Sb": 8.1, "F": 15.4}}, "ground_state": {"method": "r²SCAN", "program": "our DFT code", "energy_above_hull_meV_per_atom": 0, "magnetic_order": "none"}, "notes_on_the_results": {"notes": ["The remaining notes are on the crystal's structure and ground state.", "The crystal's relaxation moved far from the starting structure."]}, "run_times": {"this_property": ["Our DFT code, r²SCAN single point with Bader charges (18 atoms, 150 k-points): 12 s on 16 vCPUs (AMD EPYC)."]}}